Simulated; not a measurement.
{"formula": "Rb5KAt6", "space_group": "C2/m", "property": "orbital make-up of the electronic states", "method": {"name": "r²SCAN+rVV10, with Löwdin's projections of the states", "program": "our DFT code", "known_error": "In our tests on 61 crystals, our DFT code and VASP agreed within 0.05 eV on a centre and 1 point on a share nine times in ten, but another choice of orbitals often changes a share by 10 to 60% of itself, and typically moves a centre by 0.1 eV, or by 0.3 for an early metal's d and 0.7 for a metal's p."}, "notes": ["Our DFT code projects the states on free atoms' orbitals, made orthogonal by Löwdin's method, and our own script averages over energy, so counts and shares are approximate.", "A shell's centre is the mean energy of the middle 80% of its filled states, over all its element's atoms, and its marks are the means around their 10% and 90% points. Its count includes its share of the bonds, so a formally empty shell has one too.", "Energies are from the valence-band top, and states are counted down to −17 eV. A shell may have gaps between its marks, so its centre is a mean and needn't be a level. Weight in a distant band can pull a mark far out, and the centre too.", "The shares of the highest filled and the lowest empty state are means over any states that are degenerate with them. Those within 0.3 eV can differ, since a flatter band nearby can outweigh that state.", "These states are calculated without spin–orbit coupling, which would split At 6p and Rb 4p.", "The remaining notes are on the crystal's structure and ground state.", "Nearly all the compounds of At from which the hull is built are copies of like elements' compounds, so a missing competing phase is likelier than usual.", "Spin–orbit coupling, left out unless a result names it, is strong in At. In our r²SCAN tests it raised four astatides' formation energies by 0.2 eV per At atom, lowered KAtF₄'s by as much, and narrowed the astatides' gaps by up to 0.9 eV.", "The gap in r²SCAN+rVV10 is typically 20 to 30% too narrow, by our tests.", "With spin–orbit coupling a gap in r²SCAN+rVV10 is usually too narrow, so it needn't be nearer the real one than the gap without."], "caution": "Some of these results are doubtful; see the notes after them.", "values": {"filled_shells": {"Rb 4p": {"electrons_per_atom": 6.0, "centre_eV": -9.81, "lower_mark_eV": -9.9, "upper_mark_eV": -9.8}, "K 3p": {"electrons_per_atom": 6.0, "centre_eV": -12.66, "lower_mark_eV": -13.0, "upper_mark_eV": -12.6}, "At 6p": {"electrons_per_atom": 5.7, "centre_eV": -0.52, "lower_mark_eV": -1.0, "upper_mark_eV": -0.2}}, "shares_within_0.3_eV_of_the_valence_band_top_percent": {"At 6p": 99, "the rest": 1}, "shares_within_0.3_eV_of_the_conduction_band_bottom_percent": {"At 6p": 3, "the rest": 97}, "shares_of_the_highest_filled_state_percent": {"At 6p": 99, "the rest": 1}, "shares_of_the_lowest_empty_state_percent": {"the rest": 100}}, "structure": {"cell": {"a": 9.094, "b": 15.749, "c": 9.087, "beta": 109.5}, "sites": [["Rb", "2a", 0, 0, 0], ["Rb", "4g", 0, 0.3309, 0], ["Rb", "4h", 0, 0.1659, 0.5], ["K", "2d", 0, 0.5, 0.5], ["At", "4i", 0.2563, 0, 0.7476], ["At", "8j", 0.2449, 0.3366, 0.7453]], "relaxed_in": "r²SCAN+rVV10", "starting_structure": "a guess, made by putting other elements into another crystal's structure, with its cell estimated from like compounds, by learned potentials and a fit to DFT's volumes"}, "ground_state": {"method": "r²SCAN+rVV10", "program": "our DFT code", "energy_above_hull_meV_per_atom": 2, "magnetic_order": "none"}, "notes_on_the_results": {"notes": ["The highest energy at which Rb 4p holds most of the states is −9.71 eV, and the next band begins 8.40 eV above that. The highest energy at which K 3p holds most of the states is −12.61 eV, and the next band begins 2.70 eV above that.", "The rest of the states lies in shells that aren't named, such as most elements' outer s, or in no orbital, as between the atoms. At the conduction-band bottom it is so large that the named shells are a poor description. Most metals' empty p shells aren't projected on, so their neighbours' counts and shares take in part of that weight."]}, "run_times": {"this_property": ["Our DFT code, r²SCAN+rVV10 single point with density of states (12 atoms, 48 k-points, 448-point k-mesh for the density of states): 1.9 min on 16 vCPUs (Intel Xeon)."]}}